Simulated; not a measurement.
{"reaction": "Nb(CH3)3Cl2 + HI → Nb(CH3)2Cl2I + CH4", "what": "Protolysis in the gas: the I of HI takes the place of CH3 on Nb, and that leaves with its H.", "about": "One reaction of two uncharged molecules in the gas. The first is a precursor for atomic layer or chemical vapour deposition, a fragment of one or the product of its earlier exchanges, and the other a co-reactant, etchant, by-product or radical that it may meet. Such reactions run where doses overlap, and are only analogues of those on a surface. The reaction was listed by rule, so the same pair may react faster in another way, and its molecules may never have been made. Each is taken as a monomer, though some, such as BH3 and many of Al's, dimerise. Formulas show which atoms are joined, and no multiple bonds.", "method": {"program": "PySCF 2.15.1, in Gaussian basis sets with density fitting. Elements beyond Kr have scalar-relativistic core potentials, and lighter ones no relativity.", "search": "The learned potential OrbMol-v2 searched each molecule's shapes, conformers and spins. It sought the path from random guesses with the bonds half made, and by drawing the free molecules together, and followed each saddle down on both sides. Isomers of one complex are taken to interconvert freely.", "structures": "The lowest few forms of each molecule and the lowest path's saddles were relaxed in ωB97X-D3(BJ), in def2-TZVP with def2-SVP on C and H. So were that path's intermediates, and the reactants' complex and the deepest one where the potential binds them by over 34 kJ/mol, in one whole spin. That functional also gave the harmonic vibrations (by finite differences), the dipoles, the Mayer bond orders and the Hirshfeld charges, whose free atoms are spherical, spin-restricted Hartree–Fock ones.", "energies": "Single points on those structures in def2-TZVPD, with no counterpoise correction. ωB97M-V is the main method, and each molecule has the spin that is lowest in it. Open shells are unrestricted, and so is a singlet saddle, pair's complex or molecule with a partly filled d shell, where ωB97X-D3(BJ) finds that lower. Those states were tested for stability only in that functional, from which the others start. The d⁰ molecules of Cr, Ru and Os were tested too, unless a doubt says otherwise, but are taken as open shells only where all four functionals prefer that by 8 kJ/mol or more, since exact exchange favours it. Other singlet molecules are restricted and untested. r²SCAN has no exact exchange, and usually puts barriers too low. Spin–orbit coupling is left out, but for the levels of free O, OH and halogen atoms, which are from separate first-order PBE0 runs in our DFT code.", "CCSD(T)": "On restricted Hartree–Fock orbitals with a frozen core, in def2-TZVPP, plus MP2's change on going to def2-QZVPP. It isn't extrapolated to a complete basis. Transition metals' outer s and p shells, and the d shells of Ga to Br and In to I, are correlated in these valence bases with no counterpoise correction, which overbinds their saddles and complexes (by up to 26 kJ/mol, or 39%, in a few tests in MP2).", "thermal_terms": "Ideal gases at 1 bar, of rigid rotors with unscaled harmonic vibrations, each in one conformer. The entropy of modes under about 100 cm⁻¹ is damped by Grimme's formula. All the methods share these terms.", "rates": "Transition-state theory from the free reactants over each saddle, with Eckart's tunnelling. That is in series with their meeting, as hard spheres 5 Å across, and with the products' parting, by detailed balance with such a meeting (or for a single product, with its falling apart at kT/h). They're forward rates, in the limit of high pressure, with any complex in a steady state. An error of 10 kJ/mol changes one eightfold at 300 °C. The shared entropies' error can be tenfold too, and isn't in the spread."}, "known_errors": ["Against measurements on small molecules, ωB97M-V missed three of our five marks. Its reaction enthalpies are off by 7 kJ/mol on average (8%) in 27 cases with no transition metal, which passed, and by 20 (24%) in 14 with one, which missed. Its 16 rates of abstraction are off threefold on average, which passed. Its 12 other rates are off twentyfold, and their changes between like cases by 106%, which missed. The worst are its only two of transition metals: Ti(NMe2)4 with NH3 is ten million times too slow, for no known reason, and Fe(CO)4 with H2, which changes spin, 20,000 times too fast. Its 20 activation energies are off by 7 kJ/mol (42%), which missed. In that order CCSD(T), which lacks that Ti case, is off by 6%, 16%, elevenfold, eightfold and 21%. Four more cases have no calculated rate. Nearly all the rates are of silanes and germanes, and none is of Mo, W, Ru, Rh or Ir, nor of an exchange between centres, a silylation, an addition to an oxo or a transfer of O.", "In 47 random cases with a rate, most of them small, a separate search from other random starts gave one over ten times higher in 1 (2%), by 300,000 times, and over ten times lower in 2.", "DFT refines only the potential's lowest saddle for a stage, unless that fails. "], "molecules": {"Nb(CH3)3Cl2": {"spin": "singlet", "reacting_bonds": ["Nb–C 2.13 Å, order 1.13"], "charges_e": ["Nb +0.79"], "dipole_D": 0.05, "symmetry_number": 6}, "HI": {"spin": "singlet", "reacting_bonds": ["H–I 1.61 Å, order 0.99"], "dipole_D": 0.51, "symmetry_number": 1}, "Nb(CH3)2Cl2I": {"spin": "singlet", "reacting_bonds": ["Nb–I 2.60 Å, order 1.16"], "charges_e": ["Nb +0.70"], "dipole_D": 0.89, "symmetry_number": 2}, "CH4": {"spin": "singlet", "reacting_bonds": ["H–C 1.10 Å, order 1.00"], "dipole_D": 0.0, "symmetry_number": 12}}, "reaction_enthalpy_at_298_K_kJ_mol": {"ωB97M-V": -133.5, "PW6B95-D3(BJ)": -148.7, "PBE0-D3(BJ)": -143.9, "r²SCAN-D4": -145.3, "CCSD(T)": -148.0, "range": "15.2 kJ/mol, 11% of their mean size", "signs": "agree"}, "of_which_zero_point_kJ_mol": 14.3, "reaction_entropy_at_298_K_J_mol_K": -10.9, "ωB97M-V_reaction_free_energy_at_1_bar_kJ_mol": {"100 °C": -129.7, "200 °C": -128.9, "300 °C": -127.8, "400 °C": -126.6}, "paths": [{"whole_spin": "singlet", "tries": 128, "path": "The lowest found. A lower one may exist.", "stages": [{"saddle_between": "the reactants' complex and the products' complex, by descents on the potential, whose saddle is like this one", "imaginary_mode_cm-1": "386i", "enthalpy_over_the_free_reactants_at_298_K_kJ_mol": {"ωB97M-V": 40.4, "PW6B95-D3(BJ)": 29.5, "PBE0-D3(BJ)": 22.2, "r²SCAN-D4": 21.4, "CCSD(T)": 27.1, "range": "19.0 kJ/mol, 68% of their mean size", "signs": "agree"}, "of_which_zero_point_kJ_mol": 5.1, "entropy_at_298_K_J_mol_K": -157.0, "parting": ["Nb–C 2.27 Å, order 0.89", "H–I 1.75 Å, order 0.66"], "forming": ["Nb–I 3.24 Å, order 0.39", "H–C 1.57 Å, order 0.19"], "other_bonds_between_the_two": ["Nb–H 2.16 Å, order 0.13"], "charge_on_the_first_reactants_atoms_e": 0.05, "structure_Å": "Nb 0.00 0.00 0.00; C 1.76 0.11 1.20; H 2.37 0.98 0.89; H 2.37 -0.80 1.05; H 1.50 0.19 2.26; C -1.01 1.83 0.36; H -1.10 2.47 -0.52; H -1.99 1.71 0.85; H -0.29 2.28 1.08; C -0.08 -1.96 -1.14; H -0.80 -2.75 -0.85; H 0.09 -1.98 -2.22; H 0.88 -2.19 -0.64; Cl 1.17 0.75 -1.83; Cl -1.08 -1.18 1.65; I -2.71 -0.04 -1.78; H -1.31 -1.00 -1.40"}]}], "rates": {"°C": [100, 200, 300, 400], "log10_rate_constant_cm3_per_molecule_and_s": {"ωB97M-V": [-20.2, -18.8, -17.8, -17.1], "PW6B95-D3(BJ)": [-18.7, -17.6, -16.8, -16.3], "PBE0-D3(BJ)": [-17.6, -16.8, -16.2, -15.7], "r²SCAN-D4": [-17.5, -16.7, -16.1, -15.7], "CCSD(T)": [-18.3, -17.3, -16.6, -16.1], "range": [2.7, 2.1, 1.7, 1.4]}, "ωB97M-V_log10_chance_per_collision": [-10.6, -9.2, -8.3, -7.7], "ωB97M-V_limited_at_300_°C_by": "a saddle", "ωB97M-V_tunnelling_factor_at_the_highest_saddle": [1.1, 1.1, 1.0, 1.0]}, "run_times": ["search over shapes, conformers and spins, with the learned potential OrbMol-v2, 4 runs (2 to 15 atoms): 7 to 43 s each on 4 vCPUs (AMD EPYC, Intel Xeon).", "ωB97X-D3(BJ) relaxations and vibrations, and single points in four functionals, in PySCF, 2 runs (12 to 15 atoms): 662 to 1,037 s each on 8 vCPUs (AMD EPYC).", "ωB97X-D3(BJ) relaxations and vibrations, and single points in four functionals, in PySCF, 2 runs (2 to 5 atoms): 11 to 15 s each on 4 vCPUs (AMD EPYC).", "search for a reaction's path, with the learned potential OrbMol-v2, 2 runs (17 atoms): 451 to 513 s each on 16 vCPUs (AMD EPYC).", "ωB97X-D3(BJ) saddle search and vibrations, and single points in four functionals, in PySCF (17 atoms): 1,110 s on 8 vCPUs (AMD EPYC).", "CCSD(T) in a triple-zeta basis, and MP2 in that and a quadruple-zeta one, in PySCF (17 atoms): 4,757 s on 32 vCPUs (AMD EPYC).", "CCSD(T) in a triple-zeta basis, and MP2 in that and a quadruple-zeta one, in PySCF, 2 runs (12 to 15 atoms): 2,231 to 2,659 s each on 16 vCPUs (AMD EPYC, Intel Xeon).", "CCSD(T) in a triple-zeta basis, and MP2 in that and a quadruple-zeta one, in PySCF, 2 runs (2 to 5 atoms): 5 to 7 s each on 4 vCPUs (AMD EPYC)."]}